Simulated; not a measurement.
{"series": "Adsorption of Pt(MeCp)Me3 on α-Al₂O₃(0001)", "what_changes": "how the surface is ended", "about": "These values are gathered from the members' own records, and the series may have further members that aren't given here. A pair of members is compared in the methods that have both. The methods disagree on it if two put it in opposite orders, each by more than any stated margin, and it's otherwise too close to tell if one is within that margin. Signs are counted likewise. A percentage is null where the mean size is within the margin. Agreement between methods doesn't show that they're right.", "quantities": [{"quantity": "adsorption energy, in eV", "methods_and_checks": ["Plane-wave PAW DFT, with one adsorbate in a periodic slab's cell. A learned potential proposed the poses, r²SCAN+rVV10 relaxed the best, and the other functionals took its lowest structure, which they relaxed again on metals and left as it was elsewhere, so another form may be lower in them. Each value is for the lowest structure found in which the adsorbate stays whole, counted from the clean slab and the free adsorbate, and is negative for binding. A member that reacted in every start, or in effect in its lowest structure, is missing. Reactions weren't searched for and no barrier was calculated, so a member with no remark on a lower product may be only metastable too. Members can also differ in their cell, as each one's coverage shows, and unlike surfaces in their slab's thickness and in how fully they're ended."], "members": [{"member": "bare α-Al₂O₃(0001)", "note": "0.7 per nm²; C bonded to the surface's Al at 2.20 Å; its class is unchecked against measurements", "r²SCAN+rVV10": -1.3, "rev-vdW-DF2": -1.12, "RPBE-D3": -1.2, "HSE06-D3": -1.46, "ωB97M-V": -1.31}, {"member": "fluorinated α-Al₂O₃(0001), with 15.3 bridging F per nm²", "note": "0.7 per nm²; no bond to the surface; its class is unchecked against measurements", "r²SCAN+rVV10": -0.47, "rev-vdW-DF2": -0.4, "RPBE-D3": -0.51, "HSE06-D3": -0.62, "ωB97M-V": -0.53}, {"member": "hydroxylated α-Al₂O₃(0001), with 15.3 bridging OH per nm²", "note": "0.7 per nm²; no bond to the surface; its class is unchecked against measurements", "r²SCAN+rVV10": -0.77, "rev-vdW-DF2": -0.66, "RPBE-D3": -0.84, "HSE06-D3": -0.9, "ωB97M-V": -0.84}], "agreement": {"margin": 0.05, "all methods": {"on_each_member's_sign": {"agree": 3, "disagree": 0}, "on_each_pair's_order": {"agree": 3, "disagree": 0}}, "rev-vdW-DF2 against r²SCAN+rVV10": {"on_each_member's_sign": {"agree": 3, "disagree": 0}, "on_each_pair's_order": {"agree": 3, "disagree": 0}, "mean_difference": 0.12, "mean_absolute_difference_as_percent_of_the_mean_size": 14.2, "mean_absolute_difference_in_changes_between_members_as_percent_of_their_mean_size": 13.3}, "RPBE-D3 against r²SCAN+rVV10": {"on_each_member's_sign": {"agree": 3, "disagree": 0}, "on_each_pair's_order": {"agree": 3, "disagree": 0}, "mean_difference": -0.00333, "mean_absolute_difference_as_percent_of_the_mean_size": 8.3, "mean_absolute_difference_in_changes_between_members_as_percent_of_their_mean_size": 20.5}, "HSE06-D3 against r²SCAN+rVV10": {"on_each_member's_sign": {"agree": 3, "disagree": 0}, "on_each_pair's_order": {"agree": 3, "disagree": 0}, "mean_difference": -0.147, "mean_absolute_difference_as_percent_of_the_mean_size": 17.3, "mean_absolute_difference_in_changes_between_members_as_percent_of_their_mean_size": 3.6}, "ωB97M-V against r²SCAN+rVV10": {"on_each_member's_sign": {"agree": 3, "disagree": 0}, "on_each_pair's_order": {"agree": 3, "disagree": 0}, "mean_difference": -0.0467, "mean_absolute_difference_as_percent_of_the_mean_size": 5.5, "mean_absolute_difference_in_changes_between_members_as_percent_of_their_mean_size": 7.2}}}]}